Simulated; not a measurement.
{"property": "nucleation of a metal on a surface: a small cluster", "metal": "Rh", "atoms": 3, "substrate": "monolayer 1T-HfS₂", "series": ["Rh clusters on monolayer 1T-HfS₂, by the number of atoms", "Clusters of 3 atoms on monolayer 1T-HfS₂, by the metal", "Clusters of 3 Rh atoms, by the substrate"], "slab": "It's one free-standing layer. Its cell has 48 atoms.", "method": "Plane-wave PAW DFT, with a dipole correction, a 2×2 k-mesh and 0.03 eV of Gaussian smearing, from which the energies are extrapolated to none. r²SCAN+rVV10 (cutoff 450 eV) chose the structures. PBEsol (420 eV) and rev-vdW-DF2 (420 eV) relaxed those again wherever they give a value, with no wider search. Each of these has its own lattice constant. In the DFT code each final energy had a search for lower electronic states with collinear spins, which doesn't try every magnetic order. There is no spin–orbit, zero-point or thermal term, and no vibrations were calculated. The free atom is in each method's lowest state, which needn't be the real atom's.", "search": "The learned potentials PET-MAD-S v1.6.0 and PET-OMat-S v1.0.0 (with D3) and a third one relaxed 530 random, grown and altered starts, and any that split or came within 4.3 Å of its periodic image was dropped. r²SCAN+rVV10 at 450 eV on a 1×1 k-mesh shifted off Γ began to relax 8 of their low structures, and went on with 1, of which 1 had the full settings. A potential also chose some of the relaxations' steps, but every structure here ends on DFT's own forces (at most 0.06 eV/Å, or 0.08 in the other relaxed methods).", "definitions": "On the learned potentials most of this metal's clusters break bonds of this surface, so flat and heaped ones aren't compared. The energies are of the lowest structure that was met by relaxing clusters onto the surface, and include any reaction, so the binding against free atoms is only a lower bound. A positive binding is a gain.", "known_errors": "This method missed our own marks against measurements. In r²SCAN+rVV10, dimers' binding on metals had a median error of 47% (0.09 eV; always guessing the measured median gives 34%), too strong in 6 of 14, with the right sign in 10 of 11 changes over 0.1 eV. Lone atoms' binding, nearly all on metals, had a median error of 26% (0.53 eV; always guessing the measured median gives 15%), too strong in 21 of 26, with the right sign in 48 of 62 changes over 0.1 eV. Whether the flat cluster of six is the lower gave the observed wetting in 50 of 59 pairs, and wrongly said 'wets' in 9 and 'does not wet' in 0, while guessing that metals alone are wetted gets 50. No nitride, silica or passivated face was among these. A search of twice the effort from another seed, on 5 random pairs of this sort, ended over 0.1 eV lower for 3 of 10 structures and as much higher for 1 (by at most 0.6 eV, or 4% of that one's binding against free atoms).", "doubts": ["Some of these results are doubtful; see the notes after them."], "energies_eV": {"binding per atom, against lone adatoms": {"r²SCAN+rVV10": 0.64, "PBEsol": 0.61, "rev-vdW-DF2": 0.64}, "energy per atom over the bulk metal": {"r²SCAN+rVV10": 0.95, "PBEsol": 0.61, "rev-vdW-DF2": 0.81}, "binding per atom, against free atoms": {"r²SCAN+rVV10": 4.84, "PBEsol": 6.07, "rev-vdW-DF2": 5.3}}, "agreement_on_the_sign": {"binding per atom, against lone adatoms": "all 3 methods agree"}, "structures_in_r²SCAN+rVV10": {"surface_cell_ang": [[14.53, 0.0], [7.27, 12.59]], "lowest": {"shape": "planar", "distances_between_neighbours_ang": [2.63, 2.66, 2.66], "each_atom's_nearest_in_the_slab_ang": ["S 2.28, S 2.43, S 2.44", "S 2.27, S 2.42, S 2.42", "S 2.28, S 2.43, S 2.44"], "heights_over_the_clean_slab's_highest_atom_but_H_ang": [0.33, 0.34, 0.33], "slab_bonds_parted": {"Hf–S": 3}, "largest_move_of_a_slab_atom_but_H_ang": 2.02, "bader_charge_e": -0.26, "atoms'_Hirshfeld_moments_muB": [0.1, 0.1, 0.1], "moment_of_the_cell_muB": 1.0, "highest_filled_and_lowest_empty_level_on_the_mesh_from_the_vacuum_eV": [-5.46, -5.38], "binding_within_the_cluster_lifted_off_and_frozen_eV": 5.01, "binding_of_that_frozen_cluster_to_the_slab_eV": 9.5, "distance_to_its_periodic_image_ang": 11.9, "atoms_from_its_middle_ang": ["Rh -1.32 0.75 0.00", "Rh 1.33 0.77 0.01", "Rh -0.01 -1.52 0.00"], "nearest_slab_atoms_ang": ["S 0.01 0.01 1.69", "S 1.80 3.12 -0.35", "S 3.60 0.00 -0.35", "S -1.80 -3.12 -0.37", "S -3.60 0.00 -0.37", "S -1.81 3.12 -0.35", "S 1.80 -3.13 -0.35", "Hf 1.81 -1.04 -1.95", "Hf 0.01 2.09 -1.96", "Hf -1.84 -1.06 -1.98", "Hf 3.57 2.06 -1.86", "Hf 0.00 -4.17 -1.84", "Hf -3.62 2.08 -1.84"]}}, "lone_adatom": {"binding_against_the_free_atom_eV": {"r²SCAN+rVV10": 4.2, "PBEsol": 5.45, "rev-vdW-DF2": 4.66}, "in_r²SCAN+rVV10": {"each_atom's_nearest_in_the_slab_ang": ["S 2.31, S 2.31, S 2.31"], "heights_over_the_clean_slab's_highest_atom_but_H_ang": [0.63], "largest_move_of_a_slab_atom_but_H_ang": 0.2, "bader_charge_e": 0.06, "atoms'_Hirshfeld_moments_muB": [0.7], "moment_of_the_cell_muB": 1.0, "highest_filled_and_lowest_empty_level_on_the_mesh_from_the_vacuum_eV": [-5.75, -5.53]}}, "free_atom's_unpaired_electrons": {"r²SCAN+rVV10": 3.0, "PBEsol": 3.0, "rev-vdW-DF2": 3.0, "HSE06+D3(BJ)": 3.0}, "bulk_metal_cohesive_energy_eV": {"r²SCAN+rVV10": 5.79, "PBEsol": 6.68, "rev-vdW-DF2": 6.11}, "clean_slab_in_r²SCAN+rVV10": {"band_edges_from_the_vacuum_on_a_3x3_mesh_through_Gamma_eV": [-6.71, -5.08]}, "other_runs": "Those of the lone adatom, the clean slab and the other references are in this pair's record of two atoms, and each smaller cluster's in its own.", "notes_on_the_results": {"doubts": ["On the learned potentials, bonds of the slab parted under 78% of the clusters of four that were let down on it. Such structures are many, so a lower one may well have been missed, for the lone adatom too."]}, "run_times": ["relaxations with a learned potential, and not DFT, 2 runs (51 atoms): 6 to 17 s each on one shared H100.", "search for a cluster's structures on the learned potential PET-MAD-S v1.6.0 (51 atoms): 430 s on 8 vCPUs (Intel Xeon).", "search for a cluster's structures on the learned potential PET-OMat-S v1.0.0 (51 atoms): 407 s on 8 vCPUs (Intel Xeon).", "r²SCAN+rVV10 points of a first look at a cluster, in the DFT code, 4 runs (51 atoms): 145 to 442 s each on 8 vCPUs (AMD EPYC, Intel Xeon).", "r²SCAN+rVV10 points of a first look at a cluster (first steps chosen on PET-MAD-S v1.6.0, corrected to them), in the DFT code, 2 runs (51 atoms): 393 to 1,054 s each on 8 vCPUs (Intel Xeon).", "r²SCAN+rVV10 points of a first look at a cluster (first steps chosen on PET-OMat-S v1.0.0, corrected to them), in the DFT code, 2 runs (51 atoms): 251 to 355 s each on 8 vCPUs (AMD EPYC 9755, Intel Xeon).", "r²SCAN+rVV10 points that relax a cluster (first steps chosen on PET-MAD-S v1.6.0, corrected to them), in the DFT code (51 atoms): 79 s on 8 vCPUs (AMD EPYC).", "r²SCAN+rVV10 points that relax a cluster, with the search for lower states (first steps chosen on PET-MAD-S v1.6.0, corrected to them), in the DFT code (51 atoms): 353 s on 16 vCPUs (AMD EPYC).", "PBEsol points that relax a cluster, with the search for lower states (first steps chosen on PET-MAD-S v1.6.0, corrected to them), in the DFT code (51 atoms): 409 s on 16 vCPUs (Intel Xeon).", "rev-vdW-DF2 points that relax a cluster, with the search for lower states (first steps chosen on PET-MAD-S v1.6.0, corrected to them), in the DFT code (51 atoms): 221 s on 16 vCPUs (AMD EPYC).", "r²SCAN+rVV10 single points of a cluster lifted off its slab, with the search for lower states, in the DFT code (3 atoms): 408 s on 8 vCPUs (Intel Xeon)."]}